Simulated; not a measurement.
{"series": "Adsorption of the hydrogen halides on graphite(0001)", "what_changes": "the halogen", "about": "These values are gathered from the members' own records, and the series may have further members that aren't given here. A pair of members is compared in the methods that have both. The methods disagree on it if two put it in opposite orders, each by more than any stated margin, and it's otherwise too close to tell if one is within that margin. Signs are counted likewise. A percentage is null where the mean size is within the margin. Agreement between methods doesn't show that they're right.", "quantities": [{"quantity": "adsorption energy, in eV", "methods_and_checks": ["Plane-wave PAW DFT, with one adsorbate in a periodic slab's cell. A learned potential proposed the poses, r²SCAN+rVV10 relaxed the best, and the other functionals took its lowest structure, which they relaxed again on metals and left as it was elsewhere, so another form may be lower in them. Each value is for the lowest structure found in which the adsorbate stays whole, counted from the clean slab and the free adsorbate, and is negative for binding. A member that reacted in every start, or in effect in its lowest structure, is missing. Reactions weren't searched for and no barrier was calculated, so a member with no remark on a lower product may be only metastable too. Members can also differ in their cell, as each one's coverage shows, and unlike surfaces in their slab's thickness and in how fully they're ended."], "members": [{"member": "HF", "note": "0.8 per nm²; no bond to the surface; its class is unchecked against measurements", "r²SCAN+rVV10": -0.15, "rev-vdW-DF2": -0.13, "RPBE-D3": -0.16}, {"member": "HCl", "note": "0.8 per nm²; no bond to the surface; its class is unchecked against measurements", "r²SCAN+rVV10": -0.18, "rev-vdW-DF2": -0.16, "RPBE-D3": -0.19}, {"member": "HBr", "note": "0.8 per nm²; no bond to the surface; its class is unchecked against measurements", "r²SCAN+rVV10": -0.19, "rev-vdW-DF2": -0.18, "RPBE-D3": -0.21}], "agreement": {"margin": 0.05, "all methods": {"on_each_member's_sign": {"agree": 3, "disagree": 0}, "on_each_pair's_order": {"agree": 0, "disagree": 0, "too_close_to_tell": 3}}, "rev-vdW-DF2 against r²SCAN+rVV10": {"on_each_member's_sign": {"agree": 3, "disagree": 0}, "on_each_pair's_order": {"agree": 0, "disagree": 0, "too_close_to_tell": 3}, "mean_difference": 0.0167, "mean_absolute_difference_as_percent_of_the_mean_size": 9.6, "mean_absolute_difference_in_changes_between_members_as_percent_of_their_mean_size": null}, "RPBE-D3 against r²SCAN+rVV10": {"on_each_member's_sign": {"agree": 3, "disagree": 0}, "on_each_pair's_order": {"agree": 0, "disagree": 0, "too_close_to_tell": 3}, "mean_difference": -0.0133, "mean_absolute_difference_as_percent_of_the_mean_size": 7.7, "mean_absolute_difference_in_changes_between_members_as_percent_of_their_mean_size": null}}}]}